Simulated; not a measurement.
{"step": "CH2C* → CH2* + C*", "face": "MnP-type RhSi(011)", "method": "r²SCAN+rVV10 single points in two plane-wave PAW programs, our DFT code and VASP 6.6.1 (at 600 eV, mostly on its GW or hard potentials, with real-space projectors and from a rough start in RPBE), on a saddle and the minima on its two sides, as rev-vdW-DF2 made them from a learned potential's path. They share the slab of 96 atoms, the k-mesh and the smearing. Both values are without spin, so that they can be compared. rev-vdW-DF2 found no moment at the saddle, though r²SCAN may have a lower, magnetic state. The minima needn't be the lowest states of the reactants and products, and a star marks what is adsorbed. This tests the programs, and says nothing of the functional's own error.", "bonded": {"before": "C to 1 Rh and 2 Si; C to 1 Rh", "top": "C to 2 Rh and 2 Si; C to 2 Rh", "after": "C to 2 Rh and 2 Si; C to 2 Rh"}, "top_above_the_minimum_before_it_eV": {"our DFT code": 1.45, "VASP": 1.448, "difference": "0.002 eV, 0.1% of their mean size"}, "top_above_the_minimum_after_it_eV": {"our DFT code": 0.19, "VASP": 0.191, "difference": "0.001 eV, 0.5% of their mean size"}, "run_times": ["r²SCAN+rVV10 single point on a slab in our DFT code, with a search for lower electronic states, 3 runs (100 atoms): 135 to 181 s each on 16 vCPUs (AMD EPYC)."]}